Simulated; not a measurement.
{"material": "F-43m ScNiSb(110) on Pnma GeS(001)", "family": "junctions of semiconductors and insulators", "design": {"substrate": "GeS", "film": "ScNiSb", "fit": 1}, "method": "One abrupt interface between two stoichiometric slabs in vacuum, at 0 K, with the film strained to the substrate. Indices are on the axes of each space group's standard setting. Each crystal was relaxed beforehand in r²SCAN+rVV10 in VASP. The learned potential PET-MAD ranked its faces and endings, and with D3 chose the arrangement, and but for magnetic metals and some other magnets set the film's thinning and inner displacements and each slab's far face, which DFT holds as they are. r²SCAN+rVV10 in our DFT code (PAW, 480 eV, dipole correction) relaxed up to 6 Å on each side of the interface, and the same atoms of each slab alone, for up to three pairs of endings. The values are those of the pair with the highest work of separation less the cost of its two cuts, which is the potential's less what the bare slabs gain in DFT. Band edges are those of the unstrained bulk crystals in HSE06, plus any spin–orbit shift from r²SCAN in VASP, lined up by the atoms' potentials in each slab's middle, and followed to the interface along any field there.", "check_against_measurements": {"summary": "The valence offsets were compared with published measurements on 103 pairs, whatever face was measured, and the conduction offsets on 40, many of them derived from measured gaps. They were 0.91 and 0.93 eV off (root mean square). Half of the valence offsets were within 0.38 eV, but 19 missed by over 1 eV, and the worst by 3.9 eV. Sorted afterwards, those with a face that is said to be made neutral by a partly filled plane, or with a warning of a field, did no better than predicting no change, and those with a gap of over 6 eV were about 1.2 eV off. The work and the dipole are unchecked. About a fifth of the library was added after this comparison: most of its magnets, ordered alloys and semimetals, every crystal of over 24 atoms, and those with Pr, Nd or a noble gas.", "properties": {"valence offset": {"bar": "missed, with a mean error in a change of 0.92 eV, against a bar of 0.35 and 1.76 for predicting no change", "least_change_taken_as_resolved": "0.95 eV"}, "conduction offset": {"bar": "missed, with a mean error in a change of 0.70 eV, against a bar of 0.35 and 1.42 for predicting no change", "least_change_taken_as_resolved": "0.95 eV"}}}, "known_limit": "Our DFT code often warns that a k-mesh, which is shifted off Γ, lacks the crystal's symmetry. For 107 bulk crystals with that warning, the HSE06 gaps were within 0.1 eV of VASP's. Its effect on the slabs is untested.", "warnings": ["Nothing tests how far the two crystals would react in time, or whether this interface could be grown. Other faces, endings or oxygen contents can give very different values."], "caution": "Some of these results are doubtful; see the notes after them.", "substrate": {"formula": "GeS", "space_group": "Pnma", "lattice_lengths_A": [10.519, 3.602, 4.409], "face": "(001)", "cells_in_the_ending": 1, "outer_planes_before_relaxing": "Ge, S₂ at 1.6 Å, Ge at 2.2 Å", "on_the_relaxed_bare_face": "each element's outermost atom lies at a depth of 0.0 Å for Ge and 1.2 Å for S", "hse06_gap_eV": 1.69, "r2scan_rvv10_gap_without_spin_orbit_coupling_eV": 1.3, "spin_orbit_coupling_included": true, "bare_ionisation_energy_eV": 5.13, "bare_electron_affinity_eV": 3.45}, "film": {"formula": "ScNiSb", "space_group": "F-43m", "lattice_lengths_A": [6.066, 6.066, 6.066], "face": "(110)", "cells_in_the_ending": 1, "outer_planes_before_relaxing": "ScNiSb, ScNiSb at 2.1 Å", "on_the_relaxed_bare_face": "each element's outermost atom lies at a depth of 0.0 Å for Sb, 0.2 Å for Sc and 0.3 Å for Ni", "note": "The lattice lengths are the unstrained crystal's, and the bare levels the strained film's.", "hse06_gap_eV": 0.36, "r2scan_rvv10_gap_without_spin_orbit_coupling_eV": 0.35, "spin_orbit_coupling_included": true, "bare_ionisation_energy_eV": 4.02, "bare_electron_affinity_eV": 3.66}, "fit": "3 cells of ScNiSb(110) on 2 of GeS(001), with [1-1-2] along [010], in 75.8 Å² and 179 atoms; the film is strained by +0.1% and −3.0% in the plane and +1.0% along its normal", "values": {"valence_offset_eV": 0.48, "conduction_offset_eV": -0.85, "work_of_separation_J_per_m2": 1.33, "shortest_distance_across_A": 2.21, "interface_dipole_eV": -0.64, "alignment": "straddling (type I), with the lower conduction edge in ScNiSb and the higher valence edge in ScNiSb"}, "standard_errors": {}, "definitions": {"valence_offset_eV": "The film's valence edge less the substrate's.", "conduction_offset_eV": "The film's conduction edge less the substrate's.", "work_of_separation_J_per_m2": "The energy to part the interface into two relaxed slabs, with the film still strained.", "shortest_distance_across_A": "The shortest distance between an atom of the substrate and one of the film.", "interface_dipole_eV": "How far joining raises the film's levels against the substrate's, from where a common vacuum level puts them."}, "search": ["the learned potential PET-MAD, with D3's dispersion, relaxed 32 placings, and has a work of separation of 1.41 J/m² for this one", "GeS ends, before relaxing and in one cell of its face, in Ge, S₂ at 1.6 Å, Ge at 2.2 Å", "ScNiSb ends, before relaxing and in one cell of its face, in ScNiSb, ScNiSb at 2.1 Å"], "other_endings": [], "bonding": "shortest distance across 2.21 Å (Ni–S, the film's atom first); contacts within 1.17 times their covalent radii and 0.7 Å of both atoms' shortest: Ni–S 2.6 per nm² at 2.21–2.29 Å, Ni–Ge 2.6 per nm² at 2.31–2.55 Å, Sc–S 5.3 per nm² at 2.49–2.79 Å, Sb–Ge 2.6 per nm² at 2.65–2.83 Å, Sc–Ge 1.3 per nm² at 2.92 Å", "structure": {"cell_A": [[7.204, 0.0, 0.0], [0.0, 10.519, 0.0], [0.0, 0.0, 60.48]], "symbols": "Ge S S Ge Ge S S Ge Ge S S Ge Ge S S Ge Ge S S Ge Ge S S Ge Ge S S Ge Ge S S Ge Ge S S Ge Ge S S Ge Ge S S Ge Ge S S Ge Ge S S Ge Ge S S Ge Ge S S Ge Ge S S Ge Ge S S Ge Ge S S Ge Ge S S Ge Ge S S Ge Sc Ni Sb Sc Ni Sb Sc Ni Sb Sc Ni Sb Sc Ni Sb Sc Ni Sb Sc Ni Sb Sc Ni Sb Sc Ni Sb Sc Ni Sb Sc Ni Sb Sc Ni Sb Sc Ni Sb Sc Ni Sb Sc Ni Sb Sc Ni Sb Sc Ni Sb Sc Ni Sb Sc Ni Sb Sc Ni Sb Sc Ni Sb Sc Ni Sb Sc Ni Sb Sc Ni Sb Sc Ni Sb Sc Ni Sb Sc Ni Sb Sc Ni Sb Sc Ni Sb Sc Ni Sb Sc Ni Sb Sc Ni Sb Sc Ni Sb", "substrate_atoms": 80, "positions_from_the_learned_potential_A": [[2.71, 0.47, 7.34], [0.91, 1.48, 8.61], [2.7, 8.92, 8.62], [0.9, 3.92, 9.1], [0.9, 9.25, 10.22], [2.7, 3.63, 10.67], [0.9, 6.89, 10.8], [2.71, 1.26, 11.4], [2.7, 6.58, 12.39], [0.91, 1.61, 12.99], [2.7, 8.92, 13.1], [0.9, 3.96, 13.65], [0.9, 9.22, 14.69], [2.7, 3.66, 15.24], [0.9, 6.85, 15.3], [2.7, 1.3, 15.85], [2.7, 6.56, 16.9], [0.9, 1.59, 17.45], [2.7, 8.92, 17.51], [0.9, 3.96, 18.06], [0.9, 9.22, 19.1], [2.7, 3.66, 19.65], [0.9, 6.85, 19.71], [2.7, 1.3, 20.26], [2.7, 6.56, 21.31], [0.9, 1.59, 21.86], [2.7, 8.92, 21.92], [0.9, 3.96, 22.47], [0.9, 9.22, 23.51], [2.69, 3.63, 24.07], [0.92, 6.88, 24.07], [2.7, 1.25, 24.8], [2.71, 6.38, 25.71], [0.96, 1.53, 26.44], [2.87, 8.74, 26.69], [2.13, 2.95, 27.97], [0.97, 9.08, 28.14], [3.17, 0.75, 29.63], [0.38, 6.76, 28.57], [3.08, 5.3, 30.09], [6.31, 0.47, 7.34], [4.51, 1.48, 8.61], [6.31, 8.92, 8.62], [4.5, 3.92, 9.1], [4.5, 9.25, 10.22], [6.3, 3.63, 10.67], [4.5, 6.89, 10.8], [6.31, 1.26, 11.4], [6.31, 6.58, 12.39], [4.51, 1.61, 12.99], [6.3, 8.92, 13.1], [4.5, 3.96, 13.65], [4.5, 9.22, 14.69], [6.3, 3.66, 15.24], [4.5, 6.85, 15.3], [6.3, 1.3, 15.85], [6.3, 6.56, 16.9], [4.5, 1.59, 17.45], [6.3, 8.92, 17.51], [4.5, 3.96, 18.06], [4.5, 9.22, 19.1], [6.3, 3.66, 19.65], [4.5, 6.85, 19.71], [6.3, 1.3, 20.26], [6.3, 6.56, 21.31], [4.5, 1.59, 21.86], [6.3, 8.92, 21.92], [4.5, 3.96, 22.47], [4.5, 9.22, 23.51], [6.31, 3.7, 24.07], [4.49, 6.87, 24.16], [6.26, 1.37, 24.8], [6.38, 6.47, 25.66], [4.49, 1.79, 26.29], [6.48, 8.87, 26.27], [5.37, 1.01, 28.69], [4.88, 9.15, 27.86], [0.41, 3.47, 29.44], [4.26, 5.49, 28.14], [5.41, 7.11, 29.25], [2.31, 2.24, 52.94], [7.06, 3.09, 52.84], [4.68, 4.02, 53.14], [5.94, 2.25, 50.86], [3.53, 3.14, 50.81], [1.13, 4.03, 50.83], [2.34, 2.26, 48.68], [7.14, 3.14, 48.68], [4.72, 4.02, 48.68], [5.94, 2.26, 46.54], [3.54, 3.14, 46.54], [3.52, 0.51, 46.53], [7.14, 5.77, 44.37], [7.14, 3.14, 44.37], [4.72, 4.02, 44.37], [5.94, 2.26, 42.2], [3.54, 3.14, 42.2], [3.52, 0.51, 42.2], [2.34, 2.26, 40.04], [7.14, 3.14, 40.04], [4.72, 4.02, 40.04], [5.94, 2.26, 37.87], [3.54, 3.14, 37.87], [3.52, 0.51, 37.87], [2.33, 2.26, 35.72], [7.14, 3.14, 35.73], [4.72, 4.01, 35.75], [5.95, 2.2, 33.63], [3.52, 3.14, 33.63], [3.5, 0.53, 33.55], [2.33, 2.42, 31.28], [7.13, 3.04, 31.53], [4.85, 4.03, 31.62], [4.71, 9.26, 52.94], [2.26, 10.1, 52.84], [7.08, 0.51, 53.14], [1.14, 9.27, 50.86], [5.94, 10.15, 50.81], [3.53, 0.52, 50.83], [4.74, 9.27, 48.68], [2.34, 10.15, 48.68], [7.13, 0.52, 48.68], [1.14, 9.27, 46.54], [5.94, 10.15, 46.54], [5.92, 7.53, 46.53], [2.34, 2.26, 44.37], [2.34, 10.15, 44.37], [7.12, 0.51, 44.37], [1.14, 9.27, 42.2], [5.94, 10.15, 42.2], [5.92, 7.53, 42.2], [4.74, 9.27, 40.04], [2.34, 10.15, 40.04], [7.12, 0.51, 40.04], [1.14, 9.27, 37.87], [5.94, 10.15, 37.87], [5.92, 7.53, 37.87], [4.74, 9.26, 35.7], [2.33, 10.15, 35.73], [7.12, 0.5, 35.74], [1.12, 9.3, 33.58], [5.91, 10.11, 33.58], [5.97, 7.51, 33.51], [4.76, 9.33, 31.3], [2.33, 10.21, 31.42], [7.08, 0.48, 31.4], [7.11, 5.75, 52.94], [4.66, 6.59, 52.84], [2.28, 7.52, 53.14], [3.54, 5.76, 50.86], [1.13, 6.64, 50.81], [5.93, 7.54, 50.83], [7.15, 5.77, 48.68], [4.74, 6.64, 48.68], [2.32, 7.53, 48.68], [3.54, 5.77, 46.54], [1.14, 6.64, 46.54], [1.12, 4.02, 46.53], [4.74, 9.27, 44.37], [4.74, 6.64, 44.37], [2.32, 7.53, 44.37], [3.54, 5.77, 42.2], [1.14, 6.64, 42.2], [1.12, 4.02, 42.2], [7.14, 5.77, 40.04], [4.74, 6.64, 40.04], [2.32, 7.53, 40.04], [3.54, 5.77, 37.87], [1.14, 6.64, 37.87], [1.12, 4.02, 37.87], [7.14, 5.77, 35.7], [4.75, 6.65, 35.72], [2.31, 7.53, 35.73], [3.56, 5.78, 33.64], [1.16, 6.64, 33.55], [1.11, 4.05, 33.54], [0.26, 5.67, 30.9], [4.81, 6.63, 31.42], [2.4, 7.64, 31.5]], "relaxed_positions_A": [[2.71, 0.47, 7.34], [0.91, 1.48, 8.61], [2.7, 8.92, 8.62], [0.9, 3.92, 9.1], [0.9, 9.25, 10.22], [2.7, 3.63, 10.67], [0.9, 6.89, 10.8], [2.71, 1.26, 11.4], [2.7, 6.58, 12.39], [0.91, 1.61, 12.99], [2.7, 8.92, 13.1], [0.9, 3.96, 13.65], [0.9, 9.22, 14.69], [2.7, 3.66, 15.24], [0.9, 6.85, 15.3], [2.7, 1.3, 15.85], [2.7, 6.56, 16.9], [0.9, 1.59, 17.45], [2.7, 8.92, 17.51], [0.9, 3.96, 18.06], [0.9, 9.22, 19.1], [2.7, 3.66, 19.65], [0.9, 6.85, 19.71], [2.7, 1.3, 20.26], [2.7, 6.56, 21.31], [0.9, 1.59, 21.86], [2.7, 8.92, 21.92], [0.9, 3.96, 22.47], [0.9, 9.22, 23.51], [2.7, 3.63, 24.07], [0.93, 6.87, 24.06], [2.75, 1.27, 24.8], [2.7, 6.35, 25.72], [0.99, 1.54, 26.43], [2.89, 8.74, 26.67], [2.18, 2.9, 27.97], [0.97, 9.17, 28.1], [3.22, 0.81, 29.63], [0.41, 6.83, 28.62], [3.05, 5.31, 30.08], [6.31, 0.47, 7.34], [4.51, 1.48, 8.61], [6.31, 8.92, 8.62], [4.5, 3.92, 9.1], [4.5, 9.25, 10.22], [6.3, 3.63, 10.67], [4.5, 6.89, 10.8], [6.31, 1.26, 11.4], [6.31, 6.58, 12.39], [4.51, 1.61, 12.99], [6.3, 8.92, 13.1], [4.5, 3.96, 13.65], [4.5, 9.22, 14.69], [6.3, 3.66, 15.24], [4.5, 6.85, 15.3], [6.3, 1.3, 15.85], [6.3, 6.56, 16.9], [4.5, 1.59, 17.45], [6.3, 8.92, 17.51], [4.5, 3.96, 18.06], [4.5, 9.22, 19.1], [6.3, 3.66, 19.65], [4.5, 6.85, 19.71], [6.3, 1.3, 20.26], [6.3, 6.56, 21.31], [4.5, 1.59, 21.86], [6.3, 8.92, 21.92], [4.5, 3.96, 22.47], [4.5, 9.22, 23.51], [6.33, 3.7, 24.07], [4.5, 6.83, 24.17], [6.31, 1.39, 24.8], [6.38, 6.45, 25.66], [4.55, 1.86, 26.31], [6.5, 8.89, 26.24], [5.39, 1.04, 28.57], [4.88, 9.18, 27.83], [0.44, 3.43, 29.41], [4.27, 5.57, 28.15], [5.42, 7.17, 29.27], [2.25, 2.24, 52.94], [7.0, 3.09, 52.83], [4.62, 4.02, 53.14], [5.88, 2.25, 50.86], [3.48, 3.13, 50.81], [1.07, 4.03, 50.83], [2.28, 2.26, 48.68], [7.08, 3.14, 48.68], [4.67, 4.02, 48.68], [5.88, 2.26, 46.53], [3.48, 3.13, 46.53], [3.46, 0.51, 46.53], [7.08, 5.76, 44.37], [7.08, 3.13, 44.37], [4.66, 4.02, 44.37], [5.88, 2.26, 42.2], [3.48, 3.13, 42.2], [3.46, 0.51, 42.2], [2.28, 2.26, 40.04], [7.08, 3.13, 40.04], [4.66, 4.02, 40.04], [5.88, 2.26, 37.87], [3.48, 3.13, 37.87], [3.46, 0.51, 37.87], [2.28, 2.26, 35.7], [7.08, 3.14, 35.72], [4.67, 4.02, 35.74], [5.89, 2.19, 33.61], [3.47, 3.14, 33.58], [3.45, 0.53, 33.53], [2.26, 2.43, 31.26], [7.05, 3.03, 31.5], [4.83, 4.08, 31.62], [4.65, 9.25, 52.94], [2.2, 10.1, 52.83], [7.02, 0.51, 53.14], [1.08, 9.26, 50.86], [5.88, 10.15, 50.81], [3.47, 0.52, 50.83], [4.69, 9.27, 48.68], [2.28, 10.15, 48.68], [7.07, 0.52, 48.68], [1.08, 9.27, 46.53], [5.88, 10.15, 46.53], [5.87, 7.53, 46.53], [2.28, 2.26, 44.37], [2.28, 10.15, 44.37], [7.07, 0.51, 44.37], [1.08, 9.27, 42.2], [5.88, 10.15, 42.2], [5.87, 7.53, 42.2], [4.68, 9.27, 40.04], [2.28, 10.15, 40.04], [7.07, 0.51, 40.04], [1.08, 9.27, 37.87], [5.88, 10.15, 37.87], [5.87, 7.53, 37.87], [4.68, 9.26, 35.7], [2.28, 10.15, 35.71], [7.06, 0.5, 35.73], [1.05, 9.3, 33.55], [5.85, 10.12, 33.55], [5.91, 7.52, 33.52], [4.76, 9.35, 31.26], [2.3, 10.18, 31.38], [7.07, 0.49, 31.4], [7.05, 5.75, 52.94], [4.6, 6.59, 52.83], [2.22, 7.52, 53.14], [3.48, 5.76, 50.86], [1.07, 6.64, 50.81], [5.87, 7.53, 50.83], [7.09, 5.76, 48.68], [4.68, 6.64, 48.68], [2.26, 7.53, 48.68], [3.48, 5.76, 46.53], [1.08, 6.64, 46.53], [1.06, 4.02, 46.53], [4.68, 9.27, 44.37], [4.68, 6.64, 44.37], [2.26, 7.53, 44.37], [3.48, 5.76, 42.2], [1.08, 6.64, 42.2], [1.06, 4.02, 42.2], [7.08, 5.76, 40.04], [4.68, 6.64, 40.04], [2.26, 7.53, 40.04], [3.48, 5.76, 37.87], [1.08, 6.64, 37.87], [1.06, 4.02, 37.87], [7.09, 5.77, 35.69], [4.69, 6.65, 35.72], [2.26, 7.54, 35.71], [3.49, 5.77, 33.61], [1.11, 6.66, 33.49], [1.05, 4.06, 33.53], [0.25, 5.61, 30.86], [4.76, 6.64, 31.42], [2.41, 7.66, 31.52]], "largest_force_eV_per_A": 0.046}, "notes_on_the_results": {"warnings": ["The joined cell has rearranged, moving an atom of Ge in GeS by 3.5 Å, and another search could end elsewhere.", "The crystals have begun to react or mix, and the values include that. These atoms have lost at least half of their shortest bonds to their own crystal, and are bonded to the other: 1 Ge of GeS (from S to Ni) and 1 S of GeS (from Ge to Ni)."]}, "run_times": ["structure search with the learned potential PET-MAD and D3 (179 atoms): 635 s on 16 vCPUs (AMD EPYC).", "r²SCAN+rVV10 potentials and edges of a bulk crystal in our DFT code, 2 runs (3 to 8 atoms): 5 to 6 s each on 16 vCPUs (AMD EPYC, Intel Xeon).", "HSE06 band edges of a bulk crystal in our DFT code, 2 runs (3 to 8 atoms): 6 to 17 s each on 16 vCPUs (AMD EPYC).", "r²SCAN+rVV10 relaxation of a slab in our DFT code, 3 runs (80 to 179 atoms): 114 to 728 s each on 16 vCPUs (Intel Xeon).", "r²SCAN+rVV10 single point of a slab in our DFT code, 3 runs (80 to 179 atoms): 61 to 376 s each on 16 vCPUs (AMD EPYC, Intel Xeon)."]}